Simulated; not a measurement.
{"formula": "YGe2", "space_group": "Cmcm", "property": "plasma frequency and Fermi velocity", "method": {"name": "r²SCAN", "program": "The DFT code and BoltzTraP2 26.3.1", "known_error": "In our tests on 28 metals, its plasma frequencies missed the measured ones by 13% in the median and were mostly too high, most of all in the magnets Fe and FeSn, at 1.7 and 2.6 times the measured."}, "notes": ["BoltzTraP2 interpolated the bands from 264 irreducible k-points. The sums over the Fermi surface are at 300 K, without spin–orbit coupling. The plasma frequency is Drude's, unscreened. All electrons are taken to have one mean free path λ, which isn't calculated. Correlations that make electrons heavier are left out."], "structure": {"cell": {"a": 3.992, "b": 16.644, "c": 3.881}, "sites": [["Y", "4c", 0, 0.1068, 0.25], ["Ge", "4c", 0, 0.4526, 0.25], ["Ge", "4c", 0, 0.7455, 0.25]], "relaxed_in": "r²SCAN", "starting_structure": "a guess, made by putting other elements into another crystal's structure, and relaxing or resizing it with learned potentials"}, "values": {"plasma_frequency_eV": 5.21, "rms_fermi_velocity_1e5_m_per_s": 7.14, "resistivity_times_mean_free_path_1e-16_ohm_m2": 14.5, "lowest_plasma_frequency_eV": 2.73, "highest_plasma_frequency_eV": 6.43, "resistivity_times_mean_free_path_along_best_axis_1e-16_ohm_m2": 10.0, "resistivity_times_mean_free_path_along_worst_axis_1e-16_ohm_m2": 36.9}, "ground_state": {"method": "r²SCAN", "program": "dft", "energy_above_hull_meV_per_atom": 33, "magnetic_order": "none"}, "notes_on_the_results": {"notes": ["The plasma frequency is 6.43 eV along c, 5.70 along a and 2.73 along b, with a root mean square of 5.21. On their own k-mesh, these sums have 0.44 states per eV and atom at the Fermi level.", "The resistivity times λ is 10.0 × 10⁻¹⁶ Ω m² along c, 12.5 along a and 36.9 along b, with a harmonic mean of 14.5."]}, "run_times": {"this_property": ["r²SCAN single point with band energies (6 atoms, 360 k-points, bands at 112 k-points): 22 s on 4 vCPUs (AMD EPYC).", "r²SCAN single point with band energies, 2 runs (6 atoms, 360 k-points): 6 s (bands at 264 k-points) and 14 s (bands at 320 k-points) on 16 vCPUs (AMD EPYC).", "BoltzTraP2, band interpolation and Boltzmann transport, 2 runs (6 atoms, 4 bands): 6 s (112 irreducible k-points) and 7 s (264 irreducible k-points) on 4 vCPUs (AMD EPYC).", "Together these used 7.7 vCPU-minutes."]}}